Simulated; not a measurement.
{"material": "Fm-3m ScN(100) on I4₁/a HfGeO₄(001)", "family": "junctions of semiconductors and insulators", "design": {"substrate": "HfGeO4", "film": "ScN", "fit": 1}, "method": "One abrupt interface between two stoichiometric slabs in vacuum, at 0 K, with the film strained to the substrate. Indices are on the axes of each space group's standard setting. Each crystal was relaxed beforehand in r²SCAN+rVV10 in VASP. The learned potential PET-MAD ranked its faces and endings, and with D3 chose the arrangement, and but for magnetic metals and some other magnets set the film's thinning and inner displacements and each slab's far face, which DFT holds as they are. r²SCAN+rVV10 in our DFT code (PAW, 480 eV, dipole correction) relaxed up to 6 Å on each side of the interface, and the same atoms of each slab alone, for up to three pairs of endings. The values are those of the pair with the highest work of separation less the cost of its two cuts, which is the potential's less what the bare slabs gain in DFT. Band edges are those of the unstrained bulk crystals in HSE06, plus any spin–orbit shift from r²SCAN in VASP, lined up by the atoms' potentials in each slab's middle, and followed to the interface along any field there.", "check_against_measurements": {"summary": "The valence offsets were compared with published measurements on 103 pairs, whatever face was measured, and the conduction offsets on 40, many of them derived from measured gaps. They were 0.91 and 0.93 eV off (root mean square). Half of the valence offsets were within 0.38 eV, but 19 missed by over 1 eV, and the worst by 3.9 eV. Sorted afterwards, those with a face that is said to be made neutral by a partly filled plane, or with a warning of a field, did no better than predicting no change, and those with a gap of over 6 eV were about 1.2 eV off. The work and the dipole are unchecked. About a fifth of the library was added after this comparison: most of its magnets, ordered alloys and semimetals, every crystal of over 24 atoms, and those with Pr, Nd or a noble gas.", "properties": {"valence offset": {"bar": "missed, with a mean error in a change of 0.92 eV, against a bar of 0.35 and 1.76 for predicting no change", "least_change_taken_as_resolved": "0.95 eV"}, "conduction offset": {"bar": "missed, with a mean error in a change of 0.70 eV, against a bar of 0.35 and 1.42 for predicting no change", "least_change_taken_as_resolved": "0.95 eV"}}}, "known_limit": "Our DFT code often warns that a k-mesh, which is shifted off Γ, lacks the crystal's symmetry. For 107 bulk crystals with that warning, the HSE06 gaps were within 0.1 eV of VASP's. Its effect on the slabs is untested.", "warnings": ["Nothing tests how far the two crystals would react in time, or whether this interface could be grown. Other faces, endings or oxygen contents can give very different values."], "caution": "Some of these results are doubtful; see the notes after them.", "substrate": {"formula": "HfGeO4", "space_group": "I4_1/a", "lattice_lengths_A": [4.846, 4.846, 10.453], "face": "(001)", "cells_in_the_ending": 1, "outer_planes_before_relaxing": "O₂, HfGe at 0.9 Å, O₂ at 1.7 Å, O₂ at 2.6 Å", "on_the_relaxed_bare_face": "each element's outermost atom lies at a depth of 0.0 Å for O, 0.7 Å for Ge and 1.0 Å for Hf", "hse06_gap_eV": 6.24, "r2scan_rvv10_gap_without_spin_orbit_coupling_eV": 5.04, "spin_orbit_coupling_included": true, "bare_ionisation_energy_eV": 8.93, "bare_electron_affinity_eV": 2.69}, "film": {"formula": "ScN", "space_group": "Fm-3m", "lattice_lengths_A": [4.503, 4.503, 4.503], "face": "(100)", "cells_in_the_ending": 1, "outer_planes_before_relaxing": "ScN, ScN at 2.3 Å", "on_the_relaxed_bare_face": "each element's outermost atom lies at a depth of 0.0 Å for N and 0.0 Å for Sc", "note": "The lattice lengths are the unstrained crystal's, and the bare levels the strained film's.", "hse06_gap_eV": 0.92, "r2scan_rvv10_gap_without_spin_orbit_coupling_eV": 0.32, "spin_orbit_coupling_included": false, "bare_ionisation_energy_eV": 3.78, "bare_electron_affinity_eV": 2.86}, "fit": "5 cells of ScN(100) on 2 of HfGeO₄(001), with [031] along [110], in 47.0 Å² and 184 atoms; the film is strained by −3.8% and −3.8% in the plane and +1.9% along its normal", "values": {"valence_offset_eV": 3.97, "conduction_offset_eV": -1.35, "work_of_separation_J_per_m2": 1.08, "shortest_distance_across_A": 1.96, "interface_dipole_eV": -1.17, "alignment": "straddling (type I), with the lower conduction edge in ScN and the higher valence edge in ScN"}, "standard_errors": {}, "definitions": {"valence_offset_eV": "The film's valence edge less the substrate's.", "conduction_offset_eV": "The film's conduction edge less the substrate's.", "work_of_separation_J_per_m2": "The energy to part the interface into two relaxed slabs, with the film still strained.", "shortest_distance_across_A": "The shortest distance between an atom of the substrate and one of the film.", "interface_dipole_eV": "How far joining raises the film's levels against the substrate's, from where a common vacuum level puts them."}, "search": ["the learned potential PET-MAD, with D3's dispersion, relaxed 32 placings, and has a work of separation of 1.42 J/m² for this one", "HfGeO₄ ends, before relaxing and in one cell of its face, in O₂, HfGe at 0.9 Å, O₂ at 1.7 Å, O₂ at 2.6 Å", "ScN ends, before relaxing and in one cell of its face, in ScN, ScN at 2.3 Å"], "other_endings": [], "bonding": "shortest distance across 1.96 Å (N–Ge, the film's atom first); contacts within 1.17 times their covalent radii and 0.7 Å of both atoms' shortest: N–Ge 2.1 per nm² at 1.96 Å, Sc–O 10.6 per nm² at 2.09–2.48 Å, N–Hf 2.1 per nm² at 2.18 Å", "structure": {"cell_A": [[4.846, 4.846, 0.0], [-4.846, 4.846, 0.0], [0.0, 0.0, 53.76]], "symbols": "O O Hf Ge O O O O Hf Ge O O O O Hf Ge O O O O Hf Ge O O O O Hf Ge O O O O Hf Ge O O O O Hf Ge O O O O Hf Ge O O O O Hf Ge O O O O Hf Ge O O O O Hf Ge O O O O Hf Ge O O O O Hf Ge O O O O Hf Ge O O Sc N Sc N Sc N Sc N Sc N Sc N Sc N Sc N Sc N Sc N Sc N Sc N Sc N Sc N Sc N Sc N Sc N Sc N Sc N Sc N Sc N Sc N Sc N Sc N Sc N Sc N Sc N Sc N Sc N Sc N Sc N Sc N Sc N Sc N Sc N Sc N Sc N Sc N Sc N Sc N Sc N Sc N Sc N Sc N Sc N Sc N Sc N Sc N Sc N Sc N", "substrate_atoms": 84, "positions_from_the_learned_potential_A": [[-1.05, 8.45, 6.8], [1.05, 1.24, 6.8], [-2.42, 7.27, 7.77], [0.0, 9.69, 7.52], [-1.24, 5.72, 8.47], [1.24, 3.97, 8.47], [1.32, 1.58, 9.49], [-1.32, 8.11, 9.49], [-2.42, 4.84, 10.3], [-0.0, 2.42, 10.31], [0.84, 3.73, 11.16], [-0.84, 5.96, 11.16], [-3.26, 5.97, 12.07], [3.26, 3.72, 12.07], [0.0, 0.0, 12.93], [-2.42, 7.27, 12.93], [1.12, 3.26, 13.8], [-1.12, 6.43, 13.8], [3.72, 4.01, 14.68], [-3.72, 5.68, 14.68], [-0.0, 2.42, 15.55], [-2.42, 4.85, 15.55], [-1.58, 6.15, 16.41], [1.58, 3.54, 16.41], [-0.84, 8.39, 17.3], [0.84, 1.3, 17.3], [-2.42, 7.27, 18.16], [0.0, 0.0, 18.16], [-1.26, 5.69, 19.1], [1.29, 4.0, 19.03], [1.29, 1.57, 19.92], [-1.29, 8.09, 19.91], [-2.41, 4.87, 20.84], [0.0, 2.43, 20.79], [0.86, 3.74, 21.64], [-0.84, 6.05, 21.81], [-3.47, 6.22, 22.48], [3.07, 3.97, 22.5], [-0.05, 0.09, 23.2], [1.75, 3.0, 23.23], [0.59, 3.77, 24.32], [-1.89, 7.13, 24.35], [-1.05, 3.6, 6.8], [1.05, 6.09, 6.8], [2.42, 7.27, 7.77], [0.0, 4.84, 7.52], [3.6, 5.72, 8.47], [-3.6, 3.97, 8.47], [1.32, 6.42, 9.49], [-1.32, 3.27, 9.49], [2.42, 4.84, 10.3], [-0.0, 7.27, 10.31], [0.84, 8.58, 11.16], [-0.84, 1.12, 11.16], [1.58, 5.97, 12.07], [-1.58, 3.72, 12.07], [0.0, 4.85, 12.93], [-2.42, 2.42, 12.93], [1.12, 8.11, 13.8], [-1.12, 1.58, 13.8], [-1.12, 4.01, 14.68], [1.12, 5.68, 14.68], [0.0, 7.27, 15.55], [2.42, 4.85, 15.55], [3.26, 6.15, 16.41], [-3.26, 3.54, 16.41], [-0.84, 3.54, 17.3], [0.84, 6.15, 17.3], [2.42, 7.27, 18.16], [0.0, 4.85, 18.16], [3.54, 5.69, 19.01], [-3.55, 4.01, 19.06], [1.3, 6.42, 20.03], [-1.31, 3.31, 19.99], [2.45, 4.81, 20.67], [-0.02, 7.26, 20.81], [0.82, 8.57, 21.65], [-1.0, 1.22, 21.58], [1.03, 6.56, 24.13], [-1.62, 3.81, 22.95], [-0.67, 5.49, 23.93], [-2.33, 2.74, 24.28], [-3.47, 4.32, 24.47], [-1.13, 1.28, 24.32], [1.9, 4.6, 46.94], [0.93, 6.53, 46.96], [0.93, 6.53, 44.72], [1.9, 4.6, 44.73], [1.9, 4.6, 42.46], [0.93, 6.53, 42.46], [0.93, 6.53, 40.17], [1.9, 4.6, 40.17], [1.9, 4.6, 37.87], [0.93, 6.53, 37.87], [0.93, 6.53, 35.58], [1.9, 4.6, 35.58], [1.9, 4.6, 33.28], [0.93, 6.53, 33.28], [0.93, 6.53, 31.02], [1.9, 4.6, 31.05], [1.91, 4.59, 28.75], [0.93, 6.53, 28.74], [0.92, 6.52, 26.49], [1.94, 4.61, 26.65], [-0.04, 8.47, 46.94], [3.84, 5.57, 46.96], [3.84, 5.57, 44.72], [-0.04, 8.47, 44.73], [-0.04, 8.47, 42.46], [3.84, 5.56, 42.46], [3.84, 5.56, 40.17], [-0.04, 8.47, 40.17], [-0.04, 8.47, 37.87], [3.84, 5.56, 37.87], [3.84, 5.56, 35.58], [-0.04, 8.47, 35.58], [-0.04, 8.47, 33.28], [3.84, 5.56, 33.28], [3.84, 5.56, 31.02], [-0.03, 8.47, 31.06], [-0.05, 8.47, 28.75], [3.83, 5.6, 28.79], [3.83, 5.55, 26.44], [-0.1, 8.46, 26.66], [0.93, 1.69, 46.94], [-0.04, 3.63, 46.96], [-0.04, 3.63, 44.72], [0.93, 1.69, 44.73], [0.93, 1.69, 42.46], [-0.04, 3.63, 42.46], [-0.04, 3.63, 40.17], [0.93, 1.69, 40.17], [0.93, 1.69, 37.87], [-0.04, 3.63, 37.87], [-0.04, 3.63, 35.58], [0.93, 1.69, 35.58], [0.93, 1.69, 33.28], [-0.04, 3.63, 33.28], [-0.03, 3.62, 31.02], [0.93, 1.69, 31.06], [0.93, 1.69, 28.75], [-0.06, 3.64, 28.75], [0.08, 3.58, 26.39], [0.94, 1.69, 26.65], [-1.01, 5.56, 46.94], [-1.98, 7.5, 46.96], [-1.98, 7.5, 44.72], [-1.01, 5.57, 44.73], [-1.01, 5.56, 42.46], [-1.98, 7.5, 42.46], [-1.98, 7.5, 40.17], [-1.01, 5.56, 40.17], [-1.01, 5.56, 37.87], [-1.98, 7.5, 37.87], [-1.98, 7.5, 35.58], [-1.01, 5.56, 35.58], [-1.01, 5.56, 33.28], [-1.98, 7.5, 33.28], [-1.98, 7.5, 31.02], [-1.0, 5.56, 31.01], [-1.01, 5.55, 28.79], [-1.97, 7.47, 28.8], [-1.96, 7.52, 26.41], [-0.94, 5.49, 26.16], [-1.98, 2.66, 46.94], [-2.95, 4.6, 46.96], [-2.94, 4.6, 44.72], [-1.98, 2.66, 44.73], [-1.98, 2.66, 42.46], [-2.95, 4.6, 42.46], [-2.95, 4.6, 40.17], [-1.98, 2.66, 40.17], [-1.98, 2.66, 37.87], [-2.95, 4.6, 37.87], [-2.95, 4.6, 35.58], [-1.98, 2.66, 35.58], [-1.98, 2.66, 33.28], [-2.95, 4.6, 33.28], [-2.95, 4.6, 31.02], [-1.98, 2.66, 31.01], [-1.97, 2.67, 28.79], [-2.92, 4.59, 28.76], [-3.03, 4.64, 26.45], [-2.02, 2.72, 26.24]], "relaxed_positions_A": [[-1.05, 8.45, 6.8], [1.05, 1.24, 6.8], [-2.42, 7.27, 7.77], [0.0, 9.69, 7.52], [-1.24, 5.72, 8.47], [1.24, 3.97, 8.47], [1.32, 1.58, 9.49], [-1.32, 8.11, 9.49], [-2.42, 4.84, 10.3], [-0.0, 2.42, 10.31], [0.84, 3.73, 11.16], [-0.84, 5.96, 11.16], [-3.26, 5.97, 12.07], [3.26, 3.72, 12.07], [0.0, 0.0, 12.93], [-2.42, 7.27, 12.93], [1.12, 3.26, 13.8], [-1.12, 6.43, 13.8], [3.72, 4.01, 14.68], [-3.72, 5.68, 14.68], [0.0, 2.42, 15.55], [-2.42, 4.85, 15.55], [-1.58, 6.15, 16.41], [1.58, 3.54, 16.41], [-0.84, 8.39, 17.3], [0.84, 1.3, 17.3], [-2.42, 7.27, 18.16], [0.0, 0.0, 18.16], [-1.26, 5.7, 19.07], [1.3, 4.0, 18.99], [1.3, 1.56, 19.9], [-1.29, 8.11, 19.88], [-2.39, 4.84, 20.89], [0.02, 2.41, 20.81], [0.85, 3.77, 21.61], [-0.88, 6.09, 21.78], [-3.53, 6.27, 22.45], [3.05, 3.99, 22.49], [-0.07, 0.1, 23.22], [1.72, 3.03, 23.24], [0.55, 3.8, 24.3], [-1.92, 7.17, 24.34], [-1.05, 3.6, 6.8], [1.05, 6.09, 6.8], [2.42, 7.27, 7.77], [0.0, 4.84, 7.52], [3.6, 5.72, 8.47], [-3.6, 3.97, 8.47], [1.32, 6.42, 9.49], [-1.32, 3.27, 9.49], [2.42, 4.84, 10.3], [-0.0, 7.27, 10.31], [0.84, 8.58, 11.16], [-0.84, 1.12, 11.16], [1.58, 5.97, 12.07], [-1.58, 3.72, 12.07], [0.0, 4.85, 12.93], [-2.42, 2.42, 12.93], [1.12, 8.11, 13.8], [-1.12, 1.58, 13.8], [-1.12, 4.01, 14.68], [1.12, 5.68, 14.68], [0.0, 7.27, 15.55], [2.42, 4.85, 15.55], [3.26, 6.15, 16.41], [-3.26, 3.54, 16.41], [-0.84, 3.54, 17.3], [0.84, 6.15, 17.3], [2.42, 7.27, 18.16], [0.0, 4.85, 18.16], [3.54, 5.69, 18.98], [-3.55, 4.0, 19.02], [1.29, 6.42, 20.01], [-1.29, 3.3, 19.97], [2.45, 4.82, 20.67], [-0.03, 7.28, 20.8], [0.8, 8.59, 21.63], [-1.02, 1.21, 21.56], [1.0, 6.61, 24.04], [-1.64, 3.85, 22.87], [-0.69, 5.52, 23.96], [-2.35, 2.77, 24.26], [-3.45, 4.37, 24.44], [-1.15, 1.32, 24.27], [1.89, 4.63, 47.03], [0.92, 6.57, 47.05], [0.93, 6.57, 44.81], [1.89, 4.63, 44.82], [1.89, 4.63, 42.56], [0.92, 6.57, 42.56], [0.92, 6.57, 40.26], [1.89, 4.63, 40.26], [1.89, 4.63, 37.97], [0.92, 6.57, 37.97], [0.92, 6.57, 35.67], [1.89, 4.63, 35.67], [1.89, 4.63, 33.38], [0.92, 6.57, 33.38], [0.92, 6.57, 31.1], [1.89, 4.63, 31.1], [1.9, 4.63, 28.77], [0.92, 6.57, 28.75], [0.92, 6.56, 26.52], [1.93, 4.64, 26.65], [-0.04, 8.51, 47.03], [3.83, 5.6, 47.05], [3.83, 5.6, 44.81], [-0.05, 8.51, 44.82], [-0.04, 8.51, 42.56], [3.83, 5.6, 42.56], [3.83, 5.6, 40.26], [-0.04, 8.51, 40.26], [-0.04, 8.51, 37.97], [3.83, 5.6, 37.97], [3.83, 5.6, 35.67], [-0.04, 8.51, 35.67], [-0.04, 8.51, 33.38], [3.83, 5.6, 33.38], [3.83, 5.6, 31.08], [-0.04, 8.51, 31.1], [-0.06, 8.51, 28.78], [3.82, 5.63, 28.81], [3.82, 5.59, 26.47], [-0.1, 8.51, 26.65], [0.92, 1.72, 47.03], [-0.04, 3.66, 47.05], [-0.04, 3.66, 44.81], [0.92, 1.72, 44.82], [0.92, 1.72, 42.56], [-0.04, 3.66, 42.56], [-0.04, 3.66, 40.26], [0.92, 1.72, 40.26], [0.92, 1.72, 37.97], [-0.04, 3.66, 37.97], [-0.04, 3.66, 35.67], [0.92, 1.72, 35.67], [0.92, 1.72, 33.38], [-0.04, 3.66, 33.38], [-0.03, 3.66, 31.09], [0.92, 1.72, 31.11], [0.93, 1.73, 28.77], [-0.07, 3.67, 28.77], [0.06, 3.62, 26.42], [0.93, 1.72, 26.64], [-1.01, 5.6, 47.03], [-1.98, 7.54, 47.05], [-1.98, 7.54, 44.81], [-1.01, 5.6, 44.82], [-1.01, 5.6, 42.56], [-1.98, 7.54, 42.56], [-1.98, 7.54, 40.26], [-1.01, 5.6, 40.26], [-1.01, 5.6, 37.97], [-1.98, 7.54, 37.97], [-1.98, 7.54, 35.67], [-1.01, 5.6, 35.67], [-1.01, 5.6, 33.38], [-1.98, 7.54, 33.38], [-1.99, 7.54, 31.08], [-1.01, 5.6, 31.07], [-1.02, 5.59, 28.85], [-1.97, 7.51, 28.83], [-1.97, 7.56, 26.42], [-0.94, 5.53, 26.13], [-1.98, 2.69, 47.03], [-2.95, 4.63, 47.05], [-2.95, 4.63, 44.81], [-1.98, 2.69, 44.82], [-1.98, 2.69, 42.56], [-2.95, 4.63, 42.56], [-2.95, 4.63, 40.26], [-1.98, 2.69, 40.26], [-1.98, 2.69, 37.97], [-2.95, 4.63, 37.97], [-2.95, 4.63, 35.67], [-1.98, 2.69, 35.67], [-1.98, 2.69, 33.38], [-2.95, 4.63, 33.38], [-2.96, 4.64, 31.09], [-1.99, 2.7, 31.06], [-1.98, 2.71, 28.85], [-2.93, 4.63, 28.78], [-3.03, 4.68, 26.46], [-2.04, 2.75, 26.2]], "largest_force_eV_per_A": 0.065}, "notes_on_the_results": {"warnings": ["In the slab of ScN, the elements' potentials have shifted from the bulk's by amounts that differ by 0.38 eV, and their mean places its edges.", "The joined cell has rearranged, moving an atom of O in HfGeO₄ by 1.7 Å, and another search could end elsewhere."]}, "run_times": ["structure search with the learned potential PET-MAD and D3 (184 atoms): 574 s on 16 vCPUs (AMD EPYC).", "r²SCAN+rVV10 potentials and edges of a bulk crystal in our DFT code, 2 runs (2 to 12 atoms): 3 to 6 s each on 16 vCPUs (AMD EPYC).", "HSE06 band edges of a bulk crystal in our DFT code, 2 runs (2 to 12 atoms): 4 to 11 s each on 16 vCPUs (AMD EPYC).", "r²SCAN+rVV10 relaxation of a slab in our DFT code, 3 runs (84 to 184 atoms): 54 to 787 s each on 16 vCPUs (AMD EPYC).", "r²SCAN+rVV10 single point of a slab in our DFT code, 3 runs (84 to 184 atoms): 56 to 642 s each on 16 vCPUs (AMD EPYC, Intel Xeon)."]}